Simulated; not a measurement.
{"subject": "Diffusion of Al in place of Ti, with one Ti vacancy, along the Σ3 (111)[1-10] symmetric tilt boundary of TiN (rock salt)", "series": ["Vacancies, alone or with a guest, diffusing along the Σ3 (111)[1-10] symmetric tilt boundary of TiN (rock salt), in which the moving element changes", "Diffusion of Al in place of Ti, with one Ti vacancy, along grain boundaries of TiN (rock salt), in which the boundary changes"], "method": "Plane-wave PAW r²SCAN, at a cutoff of 510 eV, with no spin–orbit coupling, zero-point energy, tunnelling or entropy. The periodic cell has 180 sites and one defect, 9.0 Å from its images. Its size is fixed, as are the atoms at its second boundary, 12.3 Å away. The perfect crystal's cell has 128 sites, and meshes that are about as dense. A learned potential proposed the defect's forms and the hops between them, some of several atoms at once, within about 4.5 Å of the boundary. An optimiser of ours then relaxed on r²SCAN's forces the forms that might be lowest, and the forms and saddles of the lowest routes, aiming at 0.03 eV/Å, on 6 k-points and with a Gaussian smearing of 0.25 eV. Those runs had no spin. Hops in which atoms pass from site to site in a ring round the cell were left out. Each relaxed hop was traced from end to end, in steps that move no atom by more than about 1 Å, so a short one may have no points but its ends and its top. No frequencies were calculated. Each energy is a single point on 34 k-points, with a search for lower electronic states, extrapolated from a smearing of 0.15 eV. There the program solves a few k-points and interpolates to the rest, and the search's trials take a coarser mesh. The other methods are such single points on r²SCAN's deciding structures, on 34 k-points, scaled to their own volume of TiN: PBEsol (480 eV, lengths × 0.9931) and RPBE (480 eV, lengths × 1.01). Lengths, charges and moments are r²SCAN's. A route is a chain of hops that carries Al on without end, at least partly along the named direction, and its migration barrier is its highest point over that defect's lowest form. A guest and its vacancy or extra atom travel together, within about half the cell's width, so routes on which they part are left out. Of the host's atoms only Ti was sent from site to site, so forms and routes with antisites weren't sought, though any that turned up count. They could raise or lower the barrier. Each migration barrier counts from the lowest state in its own cell, so where the boundary binds the mover it can have a higher one than the crystal and still carry more.", "known_errors": "In random cases without a gap, a second search, twice as hard and on another potential, changed the easiest direction's value by 0.03 eV on average (2% of the mean value), and by over 0.1 eV in 4 of 32, and the other direction's by 0.02 eV on average (1% of the mean value), and by over 0.1 eV in 3 of 32. In tests, mostly of metals' grain boundaries, a new search in a cell of about twice the area changed the easiest direction's value by 0.15 eV on average (8% of the mean value), and by over 0.1 eV in 7 of 12, and the other direction's by 0.13 eV on average (6% of the mean value), and by over 0.1 eV in 3 of 11. One ordered boundary or interface at 0 K isn't a real one, which is more disordered and has many routes.", "lab_check": "Too few measurements could be compared to pass or fail our migration barriers in conducting compounds. The mean error of r²SCAN was 1.56 eV for 3 loosely measured activation energies of guests in films of TiN (205% of their size, with all of ours too high). Such measurements disagree widely, and a film may have open gaps between its grains.", "clean_boundary": {"method": "r²SCAN", "crystal": "rock salt", "sigma": 3, "disorientation_deg": 60.0, "energy_J_m2": 0.437, "excess_volume_A": 0.09, "roomiest_hole_radius_A": 1.84, "roomiest_hole_radius_in_the_bulk_A": 1.83, "repeat_in_coincidence_cells": 1, "found_by": "A search of 1,149 trials on interatomic potentials, ranked by the learned PET-MAD, varied the grains' slide, the boundary's number of atoms and its repeat, at the crystal's composition. r²SCAN relaxed the lowest candidates, and this is the lowest of those that ended soundly, or the simplest that ties with it."}, "in_the_perfect_crystal": [{"defect": "Al in place of Ti, with one Ti vacancy", "searched": {"PET-MAD": {"starts": 20, "forms": 4, "paths": 13}, "r²SCAN": {"forms": 4, "paths": 2}}, "forms": [{"form": "A", "Al": {"neighbours_A": {"N": [1.97, 2.03, 2.06, 2.06, 2.06, 2.06]}, "next_atom_beyond_those_A": 2.99, "Voronoi_volume_A3": 8.5, "from_the_nearest_Ti_site_A": 0.01, "Bader_charge_e": 2.54}, "emptiest_Ti_site_before_it_was_emptied": {"neighbours_A": {"N": [2.12, 2.12, 2.12, 2.12, 2.12, 2.12]}, "next_atom_beyond_those_A": 2.99, "Voronoi_volume_A3": 9.5}, "nearest_atom_to_that_site_now_A": 2.17, "Al_to_that_A": 4.24, "over_the_lowest_form_eV": {"r²SCAN": 0.0}}, {"form": "B", "Al": {"neighbours_A": {"N": [2.0, 2.0, 2.05, 2.05, 2.12, 2.13]}, "next_atom_beyond_those_A": 2.91, "Voronoi_volume_A3": 8.7, "from_the_nearest_Ti_site_A": 0.11, "Bader_charge_e": 2.54}, "emptiest_Ti_site_before_it_was_emptied": {"neighbours_A": {"N": [2.12, 2.12, 2.12, 2.12, 2.12, 2.12]}, "next_atom_beyond_those_A": 2.99, "Voronoi_volume_A3": 9.5}, "nearest_atom_to_that_site_now_A": 2.18, "Al_to_that_A": 2.89, "over_the_lowest_form_eV": {"r²SCAN": 0.23}}], "main_hops": [{"hop": 1, "between_forms": ["B", "B"], "atoms_that_move_A": [["Al", 2.78]], "Al_at_the_top": {"neighbours_A": {"N": [1.75, 1.75]}, "next_atom_beyond_those_A": 2.11, "Voronoi_volume_A3": 10.3, "Bader_charge_e": 2.48}, "top_over_its_two_ends_eV": {"r²SCAN": [2.21, 2.21]}, "top_over_the_lowest_form_eV": {"r²SCAN": 2.44}}, {"hop": 2, "between_forms": ["A", "B"], "atoms_that_move_A": [["Ti", 2.84]], "Ti_at_the_top": {"neighbours_A": {"N": [1.87, 1.87, 2.13, 2.14]}, "next_atom_beyond_those_A": 2.47, "Voronoi_volume_A3": 10.9, "Bader_charge_e": 1.81}, "top_over_its_two_ends_eV": {"r²SCAN": [3.81, 3.58]}, "top_over_the_lowest_form_eV": {"r²SCAN": 3.81}}], "lowest_route_in_any_direction": {"hops_in_a_repeat": 6, "repeat_A": 3.0, "highest_hop": 2, "migration_barrier_eV": {"r²SCAN": 3.81, "PBEsol": 3.94, "RPBE": 3.48}}}], "at_the_boundary": [{"defect": "Al in place of Ti, with one Ti vacancy", "searched": {"PET-MAD": {"starts": 46, "forms": 18, "paths": 70}, "r²SCAN": {"forms": 5, "paths": 3, "further_tops_looked_at": 2}}, "forms": [{"form": "A", "Al": {"height_A": 2.47, "neighbours_A": {"N": [2.02, 2.02, 2.02, 2.06, 2.06, 2.07]}, "next_atom_beyond_those_A": 2.98, "Voronoi_volume_A3": 8.5, "from_the_nearest_Ti_site_A": 0.01, "Bader_charge_e": 2.54}, "emptiest_Ti_site_before_it_was_emptied": {"height_A": 2.48, "neighbours_A": {"N": [2.1, 2.1, 2.1, 2.12, 2.12, 2.12]}, "next_atom_beyond_those_A": 2.99, "Voronoi_volume_A3": 9.3}, "nearest_atom_to_that_site_now_A": 2.16, "Al_to_that_A": 5.78, "over_the_lowest_form_eV": {"r²SCAN": 0.0}}, {"form": "B", "Al": {"height_A": 2.47, "neighbours_A": {"N": [2.02, 2.02, 2.02, 2.06, 2.06, 2.06]}, "next_atom_beyond_those_A": 2.99, "Voronoi_volume_A3": 8.5, "from_the_nearest_Ti_site_A": 0.01, "Bader_charge_e": 2.54}, "emptiest_Ti_site_before_it_was_emptied": {"height_A": 2.48, "neighbours_A": {"N": [2.1, 2.1, 2.1, 2.12, 2.12, 2.12]}, "next_atom_beyond_those_A": 2.99, "Voronoi_volume_A3": 9.3}, "nearest_atom_to_that_site_now_A": 2.16, "Al_to_that_A": 4.95, "over_the_lowest_form_eV": {"r²SCAN": 0.03}}, {"form": "C", "Al": {"height_A": 2.51, "neighbours_A": {"N": [2.04, 2.04, 2.04, 2.05, 2.05, 2.05]}, "next_atom_beyond_those_A": 2.99, "Voronoi_volume_A3": 8.6, "from_the_nearest_Ti_site_A": 0.03, "Bader_charge_e": 2.54}, "emptiest_Ti_site_before_it_was_emptied": {"height_A": 2.48, "neighbours_A": {"N": [2.1, 2.1, 2.1, 2.12, 2.12, 2.12]}, "next_atom_beyond_those_A": 2.99, "Voronoi_volume_A3": 9.3}, "nearest_atom_to_that_site_now_A": 2.15, "Al_to_that_A": 5.18, "over_the_lowest_form_eV": {"r²SCAN": 0.05}}, {"form": "D", "Al": {"height_A": 2.49, "neighbours_A": {"N": [1.99, 2.02, 2.02, 2.06, 2.09, 2.13]}, "next_atom_beyond_those_A": 2.89, "Voronoi_volume_A3": 8.6, "from_the_nearest_Ti_site_A": 0.08, "Bader_charge_e": 2.54}, "emptiest_Ti_site_before_it_was_emptied": {"height_A": 2.48, "neighbours_A": {"N": [2.1, 2.1, 2.1, 2.12, 2.12, 2.12]}, "next_atom_beyond_those_A": 2.99, "Voronoi_volume_A3": 9.3}, "nearest_atom_to_that_site_now_A": 2.15, "Al_to_that_A": 2.91, "over_the_lowest_form_eV": {"r²SCAN": 0.16}}], "main_hops": [{"hop": 1, "between_forms": ["D", "D"], "atoms_that_move_A": [["Al", 2.83]], "Al_at_the_top": {"height_A": 2.71, "neighbours_A": {"N": [1.74, 1.76]}, "next_atom_beyond_those_A": 2.17, "Voronoi_volume_A3": 10.4, "Bader_charge_e": 2.47}, "top_over_its_two_ends_eV": {"r²SCAN": [2.46, 2.46]}, "top_over_the_lowest_form_eV": {"r²SCAN": 2.62}}, {"hop": 2, "between_forms": ["D", "D"], "atoms_that_move_A": [["Ti", 2.8]], "Ti_at_the_top": {"height_A": 2.73, "neighbours_A": {"N": [1.84, 1.88, 2.09, 2.09]}, "next_atom_beyond_those_A": 2.47, "Voronoi_volume_A3": 10.7, "Bader_charge_e": 1.87}, "top_over_its_two_ends_eV": {"r²SCAN": [3.77, 3.77]}, "top_over_the_lowest_form_eV": {"r²SCAN": 3.93}}], "lowest_route_along_[1-10]": {"hops_in_a_repeat": 4, "repeat_A": {"[1-10]": 1.5, "[11-2]": 2.59}, "highest_hop": 2, "migration_barrier_eV": {"r²SCAN": 3.93, "PBEsol": 4.02, "RPBE": 3.55}}, "lowest_route_along_[11-2]": {"hops_in_a_repeat": 4, "repeat_A": {"[1-10]": 1.5, "[11-2]": 2.59}, "highest_hop": 2, "migration_barrier_eV": {"r²SCAN": 3.93, "PBEsol": 4.02, "RPBE": 3.55}}}], "result": {"in the perfect crystal": {"migration_barrier_eV": {"r²SCAN": 3.81, "PBEsol": 3.94, "RPBE": 3.48}}, "along [1-10]": {"migration_barrier_eV": {"r²SCAN": 3.93, "PBEsol": 4.02, "RPBE": 3.55}}, "along [11-2]": {"migration_barrier_eV": {"r²SCAN": 3.93, "PBEsol": 4.02, "RPBE": 3.55}}, "segregation_energy_eV_negative_if_bound": {"r²SCAN": 0.07, "PBEsol": 0.01, "RPBE": 0.04}, "easiest_top_over_the_lowest_state_in_the_perfect_crystal_eV": {"r²SCAN": 4.0, "PBEsol": 4.03, "RPBE": 3.59}, "easiest_direction_less_the_perfect_crystal_eV": {"r²SCAN": 0.12, "PBEsol": 0.08, "RPBE": 0.07}, "agreement": "The methods agree on the sign. In r²SCAN, PBEsol and RPBE the migration barrier is higher along the boundary. They span 0.05 eV, or 42% of the largest.", "with_the_segregation_energy_counted": {"about": "That difference plus the segregation energy is the change in the activation energy of the flux that this defect carries, while it's dilute and in equilibrium with the perfect crystal. A strongly bound one soon fills its sites, and then gains less. Another defect may carry more.", "easiest_direction_less_the_perfect_crystal_eV": {"r²SCAN": 0.19, "PBEsol": 0.09, "RPBE": 0.11}, "agreement": "The methods agree on the sign. In r²SCAN, PBEsol and RPBE that flux has a higher activation energy along the boundary. They span 0.10 eV, or 53% of the largest."}, "log10_rates": {"about": "The common logarithm of (kT/h) exp(−E/kT), per second, with that migration barrier as E. The prefactor is assumed, and entropies and correlation are left out, so it may be off by a few powers of ten. It's for a defect that is already there.", "at_100_C": {"easiest direction": {"r²SCAN": -40.2, "PBEsol": -41.4, "RPBE": -35.1, "spread": 6.3}, "perfect crystal": {"r²SCAN": -38.6, "PBEsol": -40.3, "RPBE": -34.1, "spread": 6.2}}, "at_400_C": {"easiest direction": {"r²SCAN": -16.3, "PBEsol": -17.0, "RPBE": -13.4, "spread": 3.6}, "perfect crystal": {"r²SCAN": -15.4, "PBEsol": -16.4, "RPBE": -12.9, "spread": 3.5}}}}, "structures": {"of": "Al in place of Ti, with one Ti vacancy, at the boundary, relaxed in r²SCAN", "cell_A": [[8.9778, 0.0, 0.0], [4.4889, 7.775, 0.0], [0.0, 0.0, 24.6156]], "boundary_at_z_A": 12.31, "symbols": "N N N N N N N N N N N N N N N N N N Ti Ti Ti Ti Ti Ti Ti Ti Ti N N N N N N N N N N N N N N N N N N N N N N N N N N N N N N N N N N N N N N N N N N N N N N N N N N N N N N N N N N N N N N N N N N N N N N N N Ti Ti Ti Ti Ti Ti Ti Ti Ti Ti Ti Ti Ti Ti Ti Ti Ti Ti Ti Ti Ti Ti Ti Ti Ti Ti Ti Ti Ti Ti Ti Ti Ti Ti Ti Ti Ti Ti Ti Ti Ti Ti Ti Ti Ti Ti Ti Ti Ti Ti Ti Ti Ti Ti Ti Ti Ti Ti Ti Ti Ti Ti Ti Ti Ti Ti Ti Ti Ti Ti Ti Ti Ti Ti Ti Ti Ti Ti Ti Al", "lowest_form_A": [[0.75, 0.43, 1.29], [0.75, 0.43, 23.32], [2.24, 3.02, 1.29], [2.24, 3.02, 23.32], [3.74, 5.62, 1.29], [3.74, 5.62, 23.32], [3.74, 0.43, 1.29], [3.74, 0.43, 23.32], [5.24, 3.02, 1.29], [5.24, 3.02, 23.32], [6.73, 5.62, 1.29], [6.73, 5.62, 23.32], [6.73, 0.43, 1.29], [6.73, 0.43, 23.32], [8.23, 3.02, 1.29], [8.23, 3.02, 23.32], [9.73, 5.62, 1.29], [9.73, 5.62, 23.32], [3.74, 2.16, 0.0], [5.24, 4.75, 0.0], [6.73, 7.34, 0.0], [6.73, 2.16, 0.0], [8.23, 4.75, 0.0], [9.73, 7.34, 0.0], [9.73, 2.16, 0.0], [11.22, 4.75, 0.0], [12.72, 7.34, 0.0], [3.74, 2.16, 3.71], [2.25, 1.3, 6.16], [0.79, 0.46, 8.64], [3.69, 2.12, 10.98], [3.74, 2.11, 13.56], [0.74, 0.44, 16.01], [2.25, 1.3, 18.45], [3.74, 2.16, 20.9], [5.24, 4.75, 3.71], [3.74, 3.89, 6.17], [2.25, 2.98, 8.64], [5.24, 4.76, 11.02], [5.29, 4.78, 13.57], [2.18, 2.99, 16.05], [3.74, 3.89, 18.44], [5.24, 4.75, 20.9], [6.73, 7.34, 3.71], [5.24, 6.48, 6.16], [3.74, 5.62, 8.62], [6.73, 7.41, 10.97], [6.73, 7.35, 13.6], [3.74, 5.68, 16.05], [5.24, 6.47, 18.45], [6.74, 7.34, 20.91], [6.73, 2.16, 3.71], [5.24, 1.3, 6.16], [3.7, 0.46, 8.64], [6.73, 2.16, 11.02], [6.73, 2.17, 13.6], [3.74, 0.44, 16.0], [5.23, 1.3, 18.45], [6.73, 2.16, 20.92], [8.23, 4.75, 3.71], [6.73, 3.89, 6.16], [5.24, 3.02, 8.62], [8.23, 4.75, 11.02], [8.23, 4.74, 13.61], [5.3, 2.99, 16.05], [6.73, 3.9, 18.45], [8.23, 4.75, 20.91], [9.73, 7.34, 3.71], [8.23, 6.48, 6.17], [6.73, 5.61, 8.61], [9.73, 7.35, 11.02], [9.73, 7.35, 13.61], [6.73, 5.62, 16.0], [8.23, 6.48, 18.44], [9.72, 7.34, 20.91], [9.72, 2.16, 3.71], [8.23, 1.29, 6.17], [6.74, 0.43, 8.62], [9.78, 2.13, 10.98], [9.73, 2.17, 13.59], [6.74, 0.44, 16.01], [8.23, 1.3, 18.48], [9.73, 2.16, 20.91], [11.22, 4.75, 3.71], [9.73, 3.89, 6.16], [8.23, 3.02, 8.61], [11.22, 4.76, 11.02], [11.18, 4.78, 13.58], [8.23, 3.02, 16.01], [9.73, 3.89, 18.45], [11.22, 4.75, 20.9], [12.72, 7.34, 3.71], [11.22, 6.48, 6.16], [9.73, 5.61, 8.62], [12.72, 7.34, 11.02], [12.72, 7.34, 13.6], [9.73, 5.61, 16.0], [11.22, 6.47, 18.45], [12.72, 7.34, 20.92], [2.24, 1.3, 2.49], [0.75, 0.43, 4.95], [3.75, 2.16, 7.37], [0.75, 0.44, 12.32], [2.29, 1.36, 14.76], [3.74, 2.21, 17.18], [0.74, 0.44, 19.67], [2.25, 1.3, 22.13], [3.74, 3.89, 2.48], [2.24, 3.02, 4.95], [5.24, 4.75, 7.38], [3.74, 3.89, 9.84], [2.27, 3.03, 12.35], [5.2, 4.73, 17.18], [2.25, 3.02, 19.66], [3.74, 3.89, 22.13], [5.24, 6.48, 2.48], [3.74, 5.61, 4.96], [6.73, 7.34, 7.36], [5.24, 6.48, 9.86], [3.74, 5.59, 12.35], [5.2, 6.4, 14.76], [6.73, 7.35, 17.24], [3.74, 5.61, 19.66], [5.24, 6.48, 22.13], [5.24, 1.3, 2.48], [3.74, 0.43, 4.95], [6.73, 2.16, 7.38], [5.24, 1.3, 9.86], [3.74, 0.41, 12.29], [5.19, 1.36, 14.76], [6.76, 2.14, 17.29], [3.74, 0.43, 19.66], [5.24, 1.3, 22.13], [6.73, 3.89, 2.49], [5.24, 3.02, 4.95], [8.23, 4.75, 7.37], [6.73, 3.88, 9.85], [5.21, 3.04, 12.36], [6.65, 3.89, 14.78], [8.23, 4.74, 17.24], [5.24, 3.02, 19.66], [6.73, 3.89, 22.13], [8.23, 6.48, 2.48], [6.73, 5.62, 4.95], [9.74, 7.34, 7.36], [8.23, 6.48, 9.82], [6.76, 5.63, 12.29], [8.23, 6.48, 14.74], [9.73, 7.35, 17.24], [6.74, 5.62, 19.66], [8.23, 6.48, 22.14], [8.23, 1.3, 2.48], [6.73, 0.44, 4.96], [9.73, 2.16, 7.36], [8.23, 1.3, 9.84], [6.74, 0.43, 12.32], [8.23, 1.3, 14.8], [9.7, 2.15, 17.28], [6.74, 0.44, 19.67], [8.23, 1.3, 22.14], [9.72, 3.89, 2.48], [8.23, 3.02, 4.95], [11.22, 4.76, 7.37], [9.73, 3.88, 9.86], [8.23, 3.02, 12.32], [9.81, 3.9, 14.76], [11.26, 4.73, 17.18], [8.23, 3.01, 19.68], [9.73, 3.89, 22.13], [11.22, 6.48, 2.48], [9.72, 5.61, 4.96], [12.71, 7.34, 7.37], [11.23, 6.48, 9.85], [9.71, 5.63, 12.28], [11.26, 6.4, 14.78], [12.72, 7.37, 17.28], [9.72, 5.62, 19.66], [11.22, 6.48, 22.13], [2.24, 1.3, 9.84]], "top_of_the_easiest_route_A": [[0.75, 0.43, 1.29], [0.75, 0.43, 23.32], [2.24, 3.02, 1.29], [2.24, 3.02, 23.32], [3.74, 5.62, 1.29], [3.74, 5.62, 23.32], [3.74, 0.43, 1.29], [3.74, 0.43, 23.32], [5.24, 3.02, 1.29], [5.24, 3.02, 23.32], [6.73, 5.62, 1.29], [6.73, 5.62, 23.32], [6.73, 0.43, 1.29], [6.73, 0.43, 23.32], [8.23, 3.02, 1.29], [8.23, 3.02, 23.32], [9.73, 5.62, 1.29], [9.73, 5.62, 23.32], [3.74, 2.16, 0.0], [5.24, 4.75, 0.0], [6.73, 7.34, 0.0], [6.73, 2.16, 0.0], [8.23, 4.75, 0.0], [9.73, 7.34, 0.0], [9.73, 2.16, 0.0], [11.22, 4.75, 0.0], [12.72, 7.34, 0.0], [3.75, 2.17, 3.7], [2.24, 1.29, 6.13], [0.75, 0.43, 8.63], [3.48, 2.01, 11.25], [3.7, 2.14, 13.67], [0.72, 0.41, 16.02], [2.22, 1.28, 18.47], [3.73, 2.15, 20.92], [5.25, 4.76, 3.69], [3.75, 3.92, 6.13], [2.33, 2.9, 8.68], [5.2, 4.7, 11.01], [5.2, 4.72, 13.61], [2.21, 3.01, 16.03], [3.72, 3.88, 18.47], [5.23, 4.75, 20.92], [6.75, 7.35, 3.69], [5.26, 6.5, 6.14], [3.74, 5.68, 8.56], [6.67, 7.33, 11.01], [6.69, 7.32, 13.62], [3.71, 5.6, 16.02], [5.22, 6.47, 18.47], [6.72, 7.34, 20.92], [6.75, 2.16, 3.69], [5.27, 1.29, 6.13], [3.68, 0.56, 8.68], [6.67, 2.16, 11.01], [6.69, 2.14, 13.61], [3.71, 0.41, 16.03], [5.22, 1.28, 18.47], [6.72, 2.15, 20.92], [8.24, 4.76, 3.7], [6.77, 3.91, 6.14], [5.4, 3.12, 8.39], [8.2, 4.74, 11.02], [8.18, 4.72, 13.63], [5.21, 3.01, 16.02], [6.71, 3.88, 18.47], [8.22, 4.75, 20.92], [9.74, 7.34, 3.7], [8.25, 6.5, 6.18], [6.74, 5.63, 8.62], [9.69, 7.27, 11.07], [9.69, 7.32, 13.63], [6.7, 5.6, 16.02], [8.21, 6.47, 18.47], [9.72, 7.34, 20.92], [9.74, 2.17, 3.69], [8.26, 1.31, 6.14], [6.79, 0.4, 8.56], [9.69, 2.11, 11.01], [9.68, 2.13, 13.62], [6.7, 0.41, 16.02], [8.21, 1.28, 18.47], [9.72, 2.15, 20.92], [11.23, 4.76, 3.7], [9.76, 3.9, 6.18], [8.25, 3.02, 8.62], [11.14, 4.76, 11.07], [11.18, 4.74, 13.63], [8.2, 3.0, 16.02], [9.71, 3.88, 18.47], [11.21, 4.75, 20.92], [12.73, 7.35, 3.7], [11.23, 6.48, 6.17], [9.73, 5.62, 8.63], [12.67, 7.32, 11.03], [12.67, 7.32, 13.61], [9.7, 5.6, 16.02], [11.2, 6.47, 18.47], [12.71, 7.34, 20.92], [2.24, 1.3, 2.48], [0.78, 0.45, 4.95], [3.74, 2.16, 7.16], [0.67, 0.39, 12.34], [2.21, 1.28, 14.79], [3.71, 2.14, 17.26], [0.73, 0.42, 19.68], [2.24, 1.29, 22.14], [3.75, 3.89, 2.48], [2.24, 3.04, 4.93], [5.24, 4.81, 7.35], [2.16, 3.02, 12.37], [3.71, 3.87, 14.8], [5.21, 4.74, 17.26], [2.23, 3.01, 19.68], [3.74, 3.88, 22.14], [5.25, 6.48, 2.47], [3.75, 5.61, 4.94], [6.76, 7.35, 7.37], [5.16, 6.35, 9.84], [3.69, 5.56, 12.28], [5.21, 6.46, 14.79], [6.7, 7.33, 17.27], [3.73, 5.61, 19.67], [5.23, 6.48, 22.14], [5.24, 1.3, 2.48], [3.76, 0.42, 4.93], [6.78, 2.13, 7.35], [4.14, 2.39, 9.58], [3.7, 0.36, 12.37], [5.21, 1.28, 14.8], [6.71, 2.15, 17.26], [3.72, 0.42, 19.68], [5.23, 1.29, 22.14], [6.74, 3.89, 2.48], [5.28, 3.05, 4.92], [8.24, 4.76, 7.38], [6.71, 3.87, 9.86], [5.18, 2.99, 12.3], [6.7, 3.87, 14.78], [8.2, 4.74, 17.27], [5.22, 3.01, 19.68], [6.73, 3.89, 22.14], [8.24, 6.48, 2.48], [6.75, 5.64, 4.94], [9.78, 7.37, 7.43], [8.27, 6.52, 9.9], [6.69, 5.59, 12.33], [8.19, 6.46, 14.8], [9.7, 7.33, 17.27], [6.72, 5.6, 19.68], [8.22, 6.48, 22.14], [8.23, 1.31, 2.47], [6.74, 0.44, 4.94], [9.74, 2.18, 7.37], [8.08, 1.3, 9.84], [6.66, 0.42, 12.28], [8.2, 1.28, 14.79], [9.7, 2.14, 17.27], [6.72, 0.42, 19.67], [8.22, 1.29, 22.14], [9.74, 3.9, 2.48], [8.26, 3.02, 4.94], [11.27, 4.78, 7.43], [9.78, 3.9, 9.9], [8.19, 3.0, 12.33], [9.69, 3.86, 14.8], [11.2, 4.74, 17.27], [8.22, 3.02, 19.68], [9.72, 3.88, 22.14], [11.22, 6.48, 2.48], [9.73, 5.62, 4.97], [12.76, 7.37, 7.32], [11.2, 6.46, 9.86], [9.67, 5.58, 12.36], [11.2, 6.46, 14.78], [12.69, 7.33, 17.26], [9.71, 5.6, 19.68], [11.22, 6.48, 22.14], [2.01, 1.16, 9.9]]}, "run_times": ["search for forms and paths on the learned potential PET-MAD (179 atoms): 750 s on 16 vCPUs (AMD EPYC).", "r²SCAN relaxations of forms, paths and saddles in the DFT code, 5 runs (179 atoms): 15 to 88 s each on one H100.", "force constants on the learned potential PET-MAD, from which DFT's optimiser starts, 4 runs (179 atoms): 53 to 184 s each on 8 vCPUs (AMD EPYC, Intel Xeon).", "search for forms and paths on the learned potential PET-MAD, 7 runs (127 to 179 atoms): 2 to 312 s each on 8 vCPUs (AMD EPYC, Intel Xeon).", "r²SCAN single point, with a search for lower electronic states, in the DFT code, 6 runs (179 atoms): 44 to 52 s each on one H100.", "PBEsol stresses of the perfect crystal, for its lattice, in the DFT code (2 atoms): 5 s on 16 vCPUs (AMD EPYC).", "PBEsol single point, with a search for lower electronic states, in the DFT code, 3 runs (179 atoms): 29 to 34 s each on one H100.", "RPBE stresses of the perfect crystal, for its lattice, in the DFT code (2 atoms): 5 s on 16 vCPUs (AMD EPYC).", "RPBE single point, with a search for lower electronic states, in the DFT code, 3 runs (179 atoms): 26 to 44 s each on one H100.", "r²SCAN single point, with a search for lower electronic states, in the DFT code, 2 runs (128 to 180 atoms): 316 to 654 s each on 16 vCPUs (AMD EPYC).", "PBEsol single point, with a search for lower electronic states, in the DFT code, 2 runs (128 to 180 atoms): 151 to 348 s each on 16 vCPUs (AMD EPYC).", "RPBE single point, with a search for lower electronic states, in the DFT code, 2 runs (128 to 180 atoms): 141 to 411 s each on 16 vCPUs (AMD EPYC).", "r²SCAN relaxations of forms, paths and saddles in the DFT code, 4 runs (127 atoms): 228 to 724 s each on 8 vCPUs (AMD EPYC).", "r²SCAN single point, with a search for lower electronic states, in the DFT code, 4 runs (127 atoms): 30 to 41 s each on one H200.", "PBEsol single point, with a search for lower electronic states, in the DFT code, 2 runs (127 atoms): 25 to 30 s each on one H200.", "RPBE single point, with a search for lower electronic states, in the DFT code, 2 runs (127 atoms): 19 to 24 s each on one H200."]}